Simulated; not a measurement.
{"material": "YCoSi2", "structure_type": "space group Cmcm", "space_group": "Cmcm (63)", "method": "Plane-wave PAW DFT, on a perfect, fully ordered crystal. r²SCAN, PBEsol and RPBE each relaxed it at 0 K within its space group, and searched its primitive cell for a lower electronic or magnetic state. Each keeps its own lattice. The main method is r²SCAN, whose lattice and moments any further method takes, with no such search. Spin–orbit coupling is left out unless it's named. The values are thermal means at 295 K over the interpolated bands' Fermi surface, of both spins. ρλ is the resistivity times the mean free path if every state has the same path, and at equal specularity and reflection a lower one usually means that walls and grain boundaries cost less. Its mean is that of the mean conductivity. The ballistic conductance is per area of the named plane. Sheets are counted in the double-zone scheme where the space group sticks bands together. A separate HSE06 run did search for a lower state, and the doubts give its result. These values have no lab check of their own.", "conventional_cell_by_method": {"r²SCAN": {"a_A": 4.0245, "b_A": 16.1672, "c_A": 3.9589}, "PBEsol": {"a_A": 3.9841, "b_A": 16.0713, "c_A": 3.9466}, "RPBE": {"a_A": 4.0646, "b_A": 16.3521, "c_A": 4.007}}, "primitive_cell_in_r²SCAN": {"vectors_A": [[2.0122, -8.0836, 0.0], [2.0122, 8.0836, 0.0], [0.0, 0.0, 3.9589]], "fractional_sites": [["Y", 0.8918, 0.1082, 0.25], ["Y", 0.1082, 0.8918, 0.75], ["Co", 0.6796, 0.3204, 0.25], ["Co", 0.3204, 0.6796, 0.75], ["Si", 0.5432, 0.4568, 0.25], ["Si", 0.4568, 0.5432, 0.75], ["Si", 0.2499, 0.7501, 0.25], ["Si", 0.7501, 0.2499, 0.75]]}, "by_method": {"r²SCAN": {"rho_lambda_1e-16_ohm_m2": {"along a": 11.2, "along b": 32.8, "along c": 8.61, "mean": 12.7}, "ballistic_conductance_1e15_S_m2": {"(001)": 0.752, "(100)": 0.622, "(010)": 0.319, "(110)": 0.611, "(101)": 0.697, "(011)": 0.737, "(111)": 0.688, "mean over all planes": 0.589}, "area_of_both_spins_per_A2": 24.0, "mean_speed_1e5_m_s": 5.76, "states_per_eV_and_atom": 0.43}, "PBEsol": {"rho_lambda_1e-16_ohm_m2": {"along a": 11.0, "along b": 31.2, "along c": 8.41, "mean": 12.4}, "ballistic_conductance_1e15_S_m2": {"(001)": 0.772, "(100)": 0.639, "(010)": 0.331, "(110)": 0.628, "(101)": 0.714, "(011)": 0.757, "(111)": 0.705, "mean over all planes": 0.605}, "area_of_both_spins_per_A2": 24.7, "mean_speed_1e5_m_s": 5.44, "states_per_eV_and_atom": 0.466}, "RPBE": {"rho_lambda_1e-16_ohm_m2": {"along a": 11.4, "along b": 32.1, "along c": 8.62, "mean": 12.8}, "ballistic_conductance_1e15_S_m2": {"(001)": 0.75, "(100)": 0.615, "(010)": 0.323, "(110)": 0.605, "(101)": 0.695, "(011)": 0.735, "(111)": 0.687, "mean over all planes": 0.587}, "area_of_both_spins_per_A2": 23.9, "mean_speed_1e5_m_s": 5.29, "states_per_eV_and_atom": 0.49}, "r²SCAN with spin–orbit coupling": {"rho_lambda_1e-16_ohm_m2": {"along a": 11.2, "along b": 33.3, "along c": 8.68, "mean": 12.8}, "ballistic_conductance_1e15_S_m2": {"(001)": 0.746, "(100)": 0.622, "(010)": 0.315, "(110)": 0.611, "(101)": 0.694, "(011)": 0.731, "(111)": 0.685, "mean over all planes": 0.586}, "area_of_both_spins_per_A2": 23.9, "mean_speed_1e5_m_s": 5.72, "states_per_eV_and_atom": 0.43}, "LAK": {"rho_lambda_1e-16_ohm_m2": {"along a": 11.2, "along b": 34.3, "along c": 8.69, "mean": 12.8}, "ballistic_conductance_1e15_S_m2": {"(001)": 0.745, "(100)": 0.622, "(010)": 0.31, "(110)": 0.611, "(101)": 0.693, "(011)": 0.73, "(111)": 0.684, "mean over all planes": 0.584}, "area_of_both_spins_per_A2": 23.8, "mean_speed_1e5_m_s": 5.8, "states_per_eV_and_atom": 0.421}, "TASK": {"rho_lambda_1e-16_ohm_m2": {"along a": 11.2, "along b": 32.3, "along c": 8.66, "mean": 12.7}, "ballistic_conductance_1e15_S_m2": {"(001)": 0.748, "(100)": 0.623, "(010)": 0.323, "(110)": 0.612, "(101)": 0.698, "(011)": 0.733, "(111)": 0.689, "mean over all planes": 0.589}, "area_of_both_spins_per_A2": 24.0, "mean_speed_1e5_m_s": 6.12, "states_per_eV_and_atom": 0.403}, "HSE06": {"rho_lambda_1e-16_ohm_m2": {"along a": 11.1, "along b": 34.4, "along c": 8.76, "mean": 12.9}, "ballistic_conductance_1e15_S_m2": {"(001)": 0.745, "(100)": 0.625, "(010)": 0.307, "(110)": 0.614, "(101)": 0.69, "(011)": 0.73, "(111)": 0.68, "mean over all planes": 0.583}, "area_of_both_spins_per_A2": 23.7, "mean_speed_1e5_m_s": 7.21, "states_per_eV_and_atom": 0.334}}, "mean_rho_lambda": {"range_across_methods_as_percent_of_their_mean": 3.7, "over_copper's_in_the_same_functional": {"r²SCAN": 1.94, "PBEsol": 1.9, "RPBE": 1.85, "r²SCAN with spin–orbit coupling": 1.94, "LAK": 1.95, "TASK": 1.94, "HSE06": 1.96}}, "sheets_in_r²SCAN_at_0_K_with_at_least_1_percent_of_the_area": [{"copies": 1, "form": "open", "percent_of_the_area": 34.0, "mean_speed_1e5_m_s": 5.33}, {"copies": 2, "form": "open", "percent_of_the_area": 43.0, "mean_speed_1e5_m_s": 5.84}, {"copies": 2, "form": "open", "percent_of_the_area": 23.0, "mean_speed_1e5_m_s": 6.29}], "percent_of_the_projected_states_within_0.1_eV_of_the_Fermi_level_in_r²SCAN": {"Y s": 1, "Y p": 1, "Y d": 28, "Co s": 1, "Co p": 3, "Co d": 38, "Si s": 3, "Si p": 23, "Si d": 2}, "notes_on_the_results": {"doubts": ["In HSE06 the program warned of a possible lower state, with a gap or unpaired spins, though true metals can get that warning too. A search of the primitive cell found none."]}, "run_times": ["r²SCAN relaxation of the crystal, with a search for lower electronic states, in the DFT code (8 atoms): 385 s on 32 vCPUs (Intel Xeon).", "PBEsol relaxation of the crystal, with a search for lower electronic states, in the DFT code (8 atoms): 289 s on 32 vCPUs (AMD EPYC).", "RPBE relaxation of the crystal, with a search for lower electronic states, in the DFT code (8 atoms): 99 s on 32 vCPUs (AMD EPYC).", "r²SCAN Fermi surface, in the DFT code (8 atoms): 32 s on 16 vCPUs (AMD EPYC 9R45).", "PBEsol Fermi surface, in the DFT code (8 atoms): 40 s on 16 vCPUs (Intel Xeon).", "RPBE Fermi surface, in the DFT code (8 atoms): 30 s on 16 vCPUs (Intel Xeon 6975P-C).", "r²SCAN with spin–orbit coupling Fermi surface, in the DFT code (8 atoms): 141 s on 16 vCPUs (AMD EPYC 9755).", "LAK Fermi surface, in the DFT code (8 atoms): 50 s on 16 vCPUs (AMD EPYC 9755).", "TASK Fermi surface, in the DFT code (8 atoms): 52 s on 16 vCPUs (AMD EPYC 9755).", "HSE06 Fermi surface, in the DFT code (8 atoms): 167 s on 16 vCPUs (Intel Xeon).", "HSE06 Fermi surface after a search for lower electronic states, in the DFT code (8 atoms): 1,682 s on 16 vCPUs (AMD EPYC 9755)."]}